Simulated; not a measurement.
{"material": "Cmcm NbB(001) on P3₁21 GaPO₄(0001)", "family": "metals on semiconductors and insulators", "design": {"substrate": "GaPO4", "film": "NbB", "fit": 1}, "method": "One abrupt interface between two stoichiometric slabs in vacuum, at 0 K, with the film strained to the substrate. Indices are on the axes of each space group's standard setting. Each crystal was relaxed beforehand in r²SCAN+rVV10 in VASP. The learned potential PET-MAD ranked its faces and endings, and with D3 chose the arrangement, and but for magnetic metals and some other magnets set the film's thinning and inner displacements and each slab's far face, which DFT holds as they are. r²SCAN+rVV10 in our DFT code (PAW, 480 eV, dipole correction) relaxed up to 6 Å on each side of the interface, and the same atoms of each slab alone, for up to three pairs of endings. The values are those of the pair with the highest work of separation less the cost of its two cuts, which is the potential's less what the bare slabs gain in DFT. That pair's bare substrate is then looked up in a table, made once beforehand, of the slabs that this library's calculations relaxed for the same cut of that face. The lowest in the same cell and on the same k-mesh is taken, unless one on another mesh, or in a smaller cell that tiles this one, is clearly lower. Any with more paired anions is passed over. The table's slab is run as it stands, in this cell and on this k-mesh, and here it's 0.27 J/m² lower than the search's own. So the work of separation, the substrate's bare levels and the dipole are that slab's. The bare film is the search's own, and may not be its lowest. The field that carries the joined cell's band edges to the interface is still fitted with the search's own slab. Band edges are those of the unstrained bulk crystals in HSE06, plus any spin–orbit shift, lined up by the atoms' potentials in each slab's middle, and followed to the interface along any field there. The spin–orbit shifts of GaPO₄ are from r²SCAN in VASP.", "check_against_measurements": {"summary": "The barriers were compared with published measurements on 249 pairs, whatever face was measured and with a pair's two barriers related by its measured gap, and were 0.45 eV off for electrons and 0.53 for holes (root mean square), with the largest misses on wide gaps. Their differences between two substrates under one metal beat predicting none, though for electrons only narrowly without the gaps of over 5 eV, but those between two metals on one substrate didn't: they were 0.44 eV off against 0.38, though 70% of those measured at 0.2 eV or more had the right sign. The works were compared with those of 62 pairs, mostly from liquid drops on ceramics or glass and then raised by 28% (the median by which the solid metals' calculated surface energies exceed their liquids' measured surface tensions), and were 0.76 J/m² too high on average, most of all on nitrides, SiC and diamond, and their differences were worse than predicting none (1.04 against 0.54 J/m²). The dipole is unchecked. Where two metals' barriers were calculated to differ by 0.65 eV or more, the measured difference was typically a third of that, so a ranking of metals is the calculation's, and may not hold in real contacts. The 25 electron barriers that were calculated at 0.6 eV or less, with 1.5 eV or more for holes, were 0.5 eV too low on average. About a fifth of the library was added after this comparison: most of its magnets, ordered alloys and semimetals, every crystal of over 24 atoms, and those with Pr, Nd or a noble gas. Eleven electron barriers with those metals, seven of them Cr's, were then 0.77 eV off, or 0.43 without Cr on BN, which was 2.2 eV too low. Three more were stopped unfinished.", "properties": {"electron barrier": {"bar": "missed, with an error in a change of substrate of 0.63 eV, against a bar of 0.40 and 1.31 for predicting no change", "least_change_taken_as_resolved": "0.65 eV"}, "hole barrier": {"bar": "missed, with an error in a change of substrate of 0.80 eV, against a bar of 0.40 and 1.71 for predicting no change", "least_change_taken_as_resolved": "0.8 eV"}}, "failed": {"a barrier's change between two metals on one substrate": "an error of 0.44 eV, against a bar of 0.40 and 0.38 for predicting no change", "work of separation": "an error in a change of 1.04 J/m², against a bar of 0.45 and 0.54 for predicting no change"}}, "known_limit": "Against measurements of liquid metals on crystals with a gap, this method's works of separation did worse than predicting no change. They are those of ideal, clean faces, and can be many times the measured ones, above all on diamond, SiC and nitrides.", "warnings": ["Nothing tests how far the two crystals would react in time, or whether this interface could be grown. Other faces, endings or oxygen contents can give very different values."], "caution": "Some of these results are doubtful; see the notes after them.", "substrate": {"formula": "GaPO4", "space_group": "P3_121", "lattice_lengths_A": [4.842, 4.842, 11.032], "face": "(0001)", "cells_in_the_ending": 2, "outer_planes_before_relaxing": "Ga, O₂ at 0.6 Å, O₂ at 1.4 Å, P₂ at 1.8 Å", "on_the_relaxed_bare_face": "each element's outermost atom lies at a depth of 0.0 Å for O, 0.5 Å for Ga and 1.3 Å for P", "hse06_gap_eV": 6.71, "r2scan_rvv10_gap_without_spin_orbit_coupling_eV": 5.38, "spin_orbit_coupling_included": true, "bare_ionisation_energy_eV": null, "bare_electron_affinity_eV": null}, "film": {"formula": "NbB", "space_group": "Cmcm", "lattice_lengths_A": [3.292, 8.725, 3.164], "face": "(001)", "cells_in_the_ending": 1, "outer_planes_before_relaxing": "NbB, NbB at 1.6 Å", "on_the_relaxed_bare_face": "each element's outermost atom lies at a depth of 0.0 Å for Nb and 0.1 Å for B", "note": "The lattice lengths are the unstrained crystal's, and the bare levels the strained film's.", "bare_work_function_eV": 3.39}, "fit": "6 cells of NbB(001) on 4 of GaPO₄(0001), with [010] along [10-10], in 81.2 Å² and 240 atoms; the film is strained by −1.9% and −3.9% in the plane and +1.4% along its normal", "values": {"electron_barrier_eV": 2.0, "hole_barrier_eV": 4.71, "work_of_separation_J_per_m2": 2.33, "shortest_distance_across_A": 2.02, "interface_dipole_eV": null}, "standard_errors": {}, "definitions": {"electron_barrier_eV": "The substrate's conduction edge less the Fermi level.", "hole_barrier_eV": "The Fermi level less the substrate's valence edge.", "work_of_separation_J_per_m2": "The energy to part the interface into two relaxed slabs, with the film still strained.", "shortest_distance_across_A": "The shortest distance between an atom of the substrate and one of the film.", "interface_dipole_eV": "How far joining raises the film's levels against the substrate's, from where a common vacuum level puts them."}, "search": ["the learned potential PET-MAD, with D3's dispersion, relaxed 32 placings, and has a work of separation of 2.85 J/m² for this one, against its own bare slabs", "GaPO₄(0001) is made neutral by a partly filled outer plane, and ends, before relaxing and in 2 cells of its face, in Ga, O₂ at 0.6 Å, O₂ at 1.4 Å, P₂ at 1.8 Å", "NbB ends, before relaxing and in one cell of its face, in NbB, NbB at 1.6 Å"], "other_endings": [], "bonding": "shortest distance across 2.02 Å (Nb–O, the film's atom first); contacts within 1.17 times their covalent radii and 0.7 Å of both atoms' shortest: Nb–O 9.8 per nm² at 2.02–2.38 Å, B–Ga 1.2 per nm² at 2.13 Å, Nb–Ga 3.7 per nm² at 2.49–2.68 Å", "structure": {"cell_A": [[-7.264, 4.194, 0.0], [-4.842, -8.387, 0.0], [0.0, 0.0, 48.0]], "symbols": "Ga O O O O P P O O O O Ga Ga O O O O P P O O O O Ga Ga O O O O P P O O O O Ga Ga O O O O P P O O O O Ga Ga O O O O P P O O O O Ga Ga O O O O P P O O O O Ga Ga O O O O P P O O O O Ga Ga O O O O P P O O O O Ga Ga O O O O P P O O O O Ga Ga O O O O P P O O O O Ga Ga O O O O P P O O O O Ga Ga O O O O P P O O O O Ga Nb B Nb B Nb B Nb B Nb B Nb B Nb B Nb B Nb B Nb B Nb B Nb B Nb B Nb B Nb B Nb B Nb B Nb B Nb B Nb B Nb B Nb B Nb B Nb B Nb B Nb B Nb B Nb B Nb B Nb B Nb B Nb B Nb B Nb B Nb B Nb B Nb B Nb B Nb B Nb B Nb B Nb B Nb B Nb B Nb B Nb B Nb B Nb B", "substrate_atoms": 144, "positions_from_the_learned_potential_A": [[-7.64, 3.09, 8.22], [-3.88, -2.09, 6.95], [-6.32, 2.33, 7.2], [-1.69, -2.37, 8.23], [-4.09, 1.52, 8.31], [-3.26, -2.24, 8.25], [-5.54, 1.68, 8.41], [-1.22, 0.43, 8.89], [-6.32, 0.44, 8.87], [-3.64, -1.32, 9.43], [-6.1, 2.83, 9.51], [-2.67, 0.06, 10.13], [-7.44, -0.01, 10.22], [-3.65, 1.35, 10.9], [-8.47, 1.32, 10.9], [-1.68, -0.56, 11.6], [-6.52, -0.54, 11.7], [-8.36, 2.3, 12.09], [-5.94, -1.89, 12.09], [-4.47, -1.7, 12.48], [-6.89, 2.5, 12.48], [-1.82, -2.49, 13.29], [-4.24, 1.7, 13.29], [-3.52, -2.3, 13.93], [-5.94, 1.9, 13.93], [-1.77, 0.33, 14.56], [-6.62, 0.33, 14.56], [-3.56, -1.17, 15.37], [-5.98, 3.02, 15.37], [-2.66, -0.0, 15.76], [-7.5, -0.0, 15.76], [-3.56, 1.17, 16.16], [-8.4, 1.17, 16.16], [-1.77, -0.33, 16.97], [-6.62, -0.33, 16.97], [-8.36, 2.3, 17.6], [-5.94, -1.9, 17.6], [-4.24, -1.7, 18.24], [-6.67, 2.49, 18.24], [-2.05, -2.5, 19.05], [-4.47, 1.7, 19.05], [-3.51, -2.3, 19.44], [-5.94, 1.89, 19.44], [-1.66, 0.52, 19.83], [-6.5, 0.52, 19.83], [-3.67, -1.37, 20.65], [-6.09, 2.82, 20.65], [-2.65, -0.0, 21.28], [-7.49, 0.0, 21.28], [-3.67, 1.37, 21.91], [-8.51, 1.37, 21.91], [-1.66, -0.52, 22.73], [-6.5, -0.52, 22.73], [-8.33, 2.31, 23.09], [-6.02, -1.92, 23.15], [-4.57, -1.75, 23.65], [-6.84, 2.51, 23.41], [-1.75, -2.45, 24.33], [-4.21, 1.71, 24.35], [-3.45, -2.31, 24.96], [-5.94, 1.89, 24.85], [-1.51, 0.18, 25.59], [-6.74, 0.44, 25.59], [-3.41, -1.19, 26.44], [-6.15, 3.07, 26.2], [-2.44, -0.07, 26.79], [-7.37, 0.2, 26.97], [-3.21, 1.25, 27.05], [-8.4, 1.19, 27.45], [-1.62, -0.4, 28.05], [-6.23, 0.01, 28.01], [-7.04, -2.8, 27.82], [-10.07, -1.11, 8.22], [-6.31, -6.29, 6.95], [-8.74, -1.86, 7.2], [-4.11, -6.56, 8.23], [-6.51, -2.68, 8.31], [-5.68, -6.44, 8.25], [-7.96, -2.51, 8.41], [-3.64, -3.77, 8.89], [-8.74, -3.76, 8.87], [-6.06, -5.52, 9.43], [-8.52, -1.36, 9.51], [-5.1, -4.14, 10.13], [-9.86, -4.21, 10.22], [-6.07, -2.84, 10.9], [-10.89, -2.87, 10.9], [-4.11, -4.75, 11.6], [-8.94, -4.73, 11.7], [-3.51, -6.09, 12.09], [-8.36, -6.09, 12.09], [-6.89, -5.89, 12.48], [-9.31, -1.7, 12.48], [-4.24, -6.69, 13.29], [-6.67, -2.49, 13.29], [-5.94, -6.49, 13.93], [-8.36, -2.3, 13.93], [-4.19, -3.86, 14.56], [-9.04, -3.86, 14.56], [-5.98, -5.37, 15.37], [-8.4, -1.17, 15.37], [-5.08, -4.19, 15.76], [-9.92, -4.19, 15.76], [-5.98, -3.02, 16.16], [-10.82, -3.02, 16.16], [-4.19, -4.53, 16.97], [-9.04, -4.53, 16.97], [-10.78, -1.9, 17.6], [-8.36, -6.09, 17.6], [-6.67, -5.9, 18.24], [-9.09, -1.7, 18.24], [-4.47, -6.69, 19.05], [-6.89, -2.5, 19.05], [-5.94, -6.49, 19.44], [-8.36, -2.3, 19.44], [-4.08, -3.67, 19.83], [-8.92, -3.67, 19.83], [-6.09, -5.56, 20.65], [-8.51, -1.37, 20.65], [-5.07, -4.19, 21.28], [-9.91, -4.19, 21.28], [-6.09, -2.82, 21.91], [-10.93, -2.82, 21.91], [-4.08, -4.72, 22.73], [-8.92, -4.72, 22.73], [-10.76, -1.88, 23.11], [-8.35, -6.08, 23.11], [-6.88, -5.89, 23.52], [-9.31, -1.66, 23.57], [-4.18, -6.72, 24.33], [-6.84, -2.53, 24.3], [-5.9, -6.64, 24.83], [-8.46, -2.18, 25.1], [-3.78, -4.08, 25.46], [-9.19, -3.57, 26.11], [-5.79, -5.45, 26.33], [-7.99, -1.27, 26.72], [-4.77, -4.27, 26.6], [-10.23, -4.29, 27.02], [-5.57, -2.98, 26.7], [-11.25, -3.37, 27.67], [-4.01, -4.63, 27.87], [-9.42, -5.09, 28.11], [-7.26, -5.64, 27.86], [-10.33, -4.52, 41.05], [-8.08, -5.82, 40.95], [-7.96, -4.02, 39.49], [-10.07, -2.81, 39.44], [-10.27, -4.55, 37.86], [-8.14, -5.79, 37.84], [-7.95, -4.03, 36.25], [-10.08, -2.8, 36.25], [-10.27, -4.56, 34.65], [-8.14, -5.79, 34.64], [-7.95, -4.04, 33.03], [-10.09, -2.79, 33.08], [-10.29, -4.57, 31.43], [-8.16, -5.8, 31.39], [-7.98, -4.06, 29.76], [-10.11, -2.77, 30.08], [-2.66, 0.37, 41.05], [-7.68, 3.27, 40.95], [-5.14, -7.52, 39.49], [-7.24, -6.3, 39.44], [-2.61, 0.34, 37.86], [-7.74, 3.3, 37.84], [-5.13, -7.53, 36.25], [-7.26, -6.29, 36.25], [-2.6, 0.34, 34.64], [-7.74, 3.3, 34.64], [-5.13, -7.53, 33.02], [-7.26, -6.29, 33.03], [-2.59, 0.33, 31.39], [-0.53, -0.87, 31.39], [-5.02, -7.65, 29.57], [-7.24, -6.33, 29.94], [-7.1, 1.07, 41.05], [-4.85, -0.23, 40.95], [-4.73, 1.57, 39.49], [-6.84, 2.78, 39.44], [-7.04, 1.04, 37.86], [-4.91, -0.19, 37.84], [-4.72, 1.56, 36.25], [-6.85, 2.79, 36.25], [-7.04, 1.04, 34.65], [-4.91, -0.19, 34.65], [-4.71, 1.56, 33.03], [-6.86, 2.79, 33.07], [-7.04, 1.04, 31.44], [-4.91, -0.17, 31.46], [-4.73, 1.54, 29.65], [-6.86, 2.77, 30.02], [-4.28, -2.42, 41.05], [-9.29, 0.47, 40.95], [-1.91, -1.93, 39.49], [-4.02, -0.71, 39.44], [-4.22, -2.46, 37.86], [-9.35, 0.51, 37.84], [-1.9, -1.93, 36.25], [-4.03, -0.7, 36.25], [-4.22, -2.46, 34.64], [-9.35, 0.51, 34.65], [-1.9, -1.93, 33.03], [-4.03, -0.7, 33.05], [-4.19, -2.45, 31.36], [-9.37, 0.52, 31.47], [-1.71, -2.0, 29.53], [-4.05, -0.65, 30.01], [-8.71, -1.73, 41.05], [-6.47, -3.02, 40.95], [-6.35, -1.23, 39.49], [-8.45, -0.01, 39.44], [-8.66, -1.76, 37.86], [-6.53, -2.99, 37.84], [-6.34, -1.23, 36.25], [-8.47, -0.0, 36.25], [-8.65, -1.76, 34.65], [-6.53, -2.99, 34.64], [-6.32, -1.23, 33.04], [-8.48, 0.0, 33.08], [-8.65, -1.75, 31.44], [-6.56, -2.96, 31.47], [-6.28, -1.15, 29.8], [-8.52, 0.01, 30.06], [-5.89, -5.22, 41.05], [-10.91, -2.32, 40.95], [-3.52, -4.72, 39.49], [-5.63, -3.51, 39.44], [-5.83, -5.25, 37.86], [-10.96, -2.29, 37.84], [-3.51, -4.73, 36.25], [-5.64, -3.5, 36.25], [-5.83, -5.25, 34.64], [-10.97, -2.29, 34.65], [-3.51, -4.73, 33.05], [-5.65, -3.49, 33.05], [-5.81, -5.25, 31.38], [-11.0, -2.28, 31.47], [-3.46, -4.77, 29.77], [-5.74, -3.42, 30.02]], "relaxed_positions_A": [[-7.64, 3.09, 8.22], [-3.88, -2.09, 6.95], [-6.32, 2.33, 7.2], [-1.69, -2.37, 8.23], [-4.09, 1.52, 8.31], [-3.26, -2.24, 8.25], [-5.54, 1.68, 8.41], [-1.22, 0.43, 8.89], [-6.32, 0.44, 8.87], [-3.64, -1.32, 9.43], [-6.1, 2.83, 9.51], [-2.67, 0.06, 10.13], [-7.44, -0.01, 10.22], [-3.65, 1.35, 10.9], [-8.47, 1.32, 10.9], [-1.68, -0.56, 11.6], [-6.52, -0.54, 11.7], [-8.36, 2.3, 12.09], [-5.94, -1.89, 12.09], [-4.47, -1.7, 12.48], [-6.89, 2.5, 12.48], [-1.82, -2.49, 13.29], [-4.24, 1.7, 13.29], [-3.52, -2.3, 13.93], [-5.94, 1.9, 13.93], [-1.77, 0.33, 14.56], [-6.62, 0.33, 14.56], [-3.56, -1.17, 15.37], [-5.98, 3.02, 15.37], [-2.66, 0.0, 15.76], [-7.5, 0.0, 15.76], [-3.56, 1.17, 16.16], [-8.4, 1.17, 16.16], [-1.77, -0.33, 16.97], [-6.62, -0.33, 16.97], [-8.36, 2.3, 17.6], [-5.94, -1.9, 17.6], [-4.24, -1.7, 18.24], [-6.67, 2.49, 18.24], [-2.05, -2.5, 19.05], [-4.47, 1.7, 19.05], [-3.51, -2.3, 19.44], [-5.94, 1.89, 19.44], [-1.66, 0.52, 19.83], [-6.5, 0.52, 19.83], [-3.67, -1.37, 20.65], [-6.09, 2.82, 20.65], [-2.65, 0.0, 21.28], [-7.49, 0.0, 21.28], [-3.67, 1.37, 21.91], [-8.51, 1.37, 21.91], [-1.66, -0.52, 22.73], [-6.5, -0.52, 22.73], [-8.33, 2.31, 23.11], [-6.03, -1.92, 23.17], [-4.58, -1.76, 23.66], [-6.85, 2.51, 23.43], [-1.78, -2.46, 24.32], [-4.24, 1.7, 24.33], [-3.46, -2.3, 25.0], [-5.96, 1.89, 24.9], [-1.5, 0.16, 25.57], [-6.78, 0.44, 25.59], [-3.41, -1.17, 26.44], [-6.14, 3.04, 26.25], [-2.43, -0.05, 26.79], [-7.46, 0.19, 26.95], [-3.19, 1.28, 27.02], [-8.43, 1.25, 27.45], [-1.61, -0.38, 28.04], [-6.33, -0.06, 27.99], [-6.89, -2.94, 27.9], [-10.07, -1.11, 8.22], [-6.31, -6.29, 6.95], [-8.74, -1.86, 7.2], [-4.11, -6.56, 8.23], [-6.51, -2.68, 8.31], [-5.68, -6.44, 8.25], [-7.96, -2.51, 8.41], [-3.64, -3.77, 8.89], [-8.74, -3.76, 8.87], [-6.06, -5.52, 9.43], [-8.52, -1.36, 9.51], [-5.1, -4.14, 10.13], [-9.86, -4.21, 10.22], [-6.07, -2.84, 10.9], [-10.89, -2.87, 10.9], [-4.11, -4.75, 11.6], [-8.94, -4.73, 11.7], [-3.51, -6.09, 12.09], [-8.36, -6.09, 12.09], [-6.89, -5.89, 12.48], [-9.31, -1.7, 12.48], [-4.24, -6.69, 13.29], [-6.67, -2.49, 13.29], [-5.94, -6.49, 13.93], [-8.36, -2.3, 13.93], [-4.19, -3.86, 14.56], [-9.04, -3.86, 14.56], [-5.98, -5.37, 15.37], [-8.4, -1.17, 15.37], [-5.08, -4.19, 15.76], [-9.92, -4.19, 15.76], [-5.98, -3.02, 16.16], [-10.82, -3.02, 16.16], [-4.19, -4.53, 16.97], [-9.04, -4.53, 16.97], [-10.78, -1.9, 17.6], [-8.36, -6.09, 17.6], [-6.67, -5.9, 18.24], [-9.09, -1.7, 18.24], [-4.47, -6.69, 19.05], [-6.89, -2.5, 19.05], [-5.94, -6.49, 19.44], [-8.36, -2.3, 19.44], [-4.08, -3.67, 19.83], [-8.92, -3.67, 19.83], [-6.09, -5.56, 20.65], [-8.51, -1.37, 20.65], [-5.07, -4.19, 21.28], [-9.91, -4.19, 21.28], [-6.09, -2.82, 21.91], [-10.93, -2.82, 21.91], [-4.08, -4.72, 22.73], [-8.92, -4.72, 22.73], [-10.76, -1.89, 23.12], [-8.36, -6.09, 23.12], [-6.89, -5.9, 23.52], [-9.31, -1.68, 23.57], [-4.2, -6.74, 24.31], [-6.88, -2.52, 24.3], [-5.9, -6.64, 24.86], [-8.49, -2.18, 25.14], [-3.74, -4.09, 25.41], [-9.2, -3.6, 26.08], [-5.74, -5.45, 26.29], [-8.18, -1.19, 26.67], [-4.7, -4.3, 26.58], [-10.23, -4.28, 27.04], [-5.48, -2.98, 26.69], [-11.25, -3.35, 27.66], [-3.94, -4.67, 27.83], [-9.4, -5.05, 28.14], [-7.21, -5.65, 27.93], [-10.36, -4.5, 41.07], [-8.11, -5.79, 40.97], [-7.99, -4.0, 39.51], [-10.1, -2.78, 39.47], [-10.3, -4.53, 37.88], [-8.17, -5.76, 37.86], [-7.98, -4.01, 36.27], [-10.11, -2.77, 36.27], [-10.3, -4.53, 34.67], [-8.18, -5.76, 34.65], [-7.98, -4.02, 33.04], [-10.11, -2.77, 33.1], [-10.32, -4.54, 31.46], [-8.19, -5.76, 31.39], [-8.05, -4.02, 29.81], [-10.16, -2.75, 30.08], [-2.69, 0.4, 41.07], [-7.71, 3.29, 40.97], [-5.17, -7.49, 39.51], [-7.27, -6.28, 39.47], [-2.64, 0.36, 37.88], [-7.77, 3.33, 37.86], [-5.16, -7.5, 36.27], [-7.29, -6.27, 36.27], [-2.64, 0.37, 34.66], [-7.77, 3.33, 34.66], [-5.16, -7.5, 33.04], [-7.28, -6.28, 33.05], [-2.64, 0.36, 31.4], [-0.56, -0.85, 31.42], [-5.05, -7.63, 29.57], [-7.27, -6.32, 29.95], [-7.13, 1.09, 41.07], [-4.88, -0.2, 40.97], [-4.76, 1.59, 39.51], [-6.87, 2.81, 39.47], [-7.07, 1.06, 37.88], [-4.94, -0.17, 37.86], [-4.75, 1.59, 36.27], [-6.88, 2.82, 36.27], [-7.07, 1.06, 34.67], [-4.95, -0.16, 34.66], [-4.74, 1.58, 33.03], [-6.89, 2.82, 33.09], [-7.08, 1.07, 31.45], [-4.97, -0.14, 31.46], [-4.76, 1.61, 29.66], [-6.89, 2.8, 30.03], [-4.31, -2.4, 41.07], [-9.32, 0.5, 40.97], [-1.94, -1.9, 39.51], [-4.05, -0.69, 39.47], [-4.25, -2.43, 37.88], [-9.38, 0.53, 37.86], [-1.93, -1.91, 36.27], [-4.06, -0.68, 36.27], [-4.25, -2.43, 34.66], [-9.39, 0.54, 34.67], [-1.93, -1.91, 33.03], [-4.05, -0.68, 33.07], [-4.23, -2.41, 31.38], [-9.42, 0.56, 31.48], [-1.73, -1.98, 29.51], [-4.1, -0.6, 30.01], [-8.74, -1.7, 41.07], [-6.5, -3.0, 40.97], [-6.38, -1.2, 39.51], [-8.48, 0.01, 39.47], [-8.69, -1.73, 37.88], [-6.56, -2.96, 37.86], [-6.37, -1.21, 36.27], [-8.5, 0.02, 36.27], [-8.69, -1.73, 34.67], [-6.57, -2.96, 34.66], [-6.35, -1.21, 33.05], [-8.5, 0.02, 33.1], [-8.69, -1.72, 31.43], [-6.59, -2.93, 31.46], [-6.33, -1.12, 29.79], [-8.57, 0.05, 30.07], [-5.92, -5.2, 41.07], [-10.94, -2.3, 40.97], [-3.55, -4.7, 39.51], [-5.66, -3.48, 39.47], [-5.86, -5.23, 37.88], [-10.99, -2.27, 37.86], [-3.54, -4.7, 36.27], [-5.67, -3.47, 36.27], [-5.87, -5.23, 34.66], [-11.0, -2.26, 34.67], [-3.54, -4.7, 33.05], [-5.67, -3.47, 33.06], [-5.85, -5.22, 31.41], [-11.04, -2.25, 31.48], [-3.51, -4.74, 29.8], [-5.74, -3.43, 30.01]], "largest_force_eV_per_A": 0.067}, "notes_on_the_results": {"warnings": ["GaPO₄'s bare levels, and so the dipole, are those of its partly filled plane, and may be far from a real surface's. So may the line-up, where the crystals hardly bond.", "The joined cell has rearranged, moving an atom of Ga in GaPO₄ by 1.6 Å, and another search could end elsewhere.", "The crystals have begun to react or mix, and the values include that. These atoms have lost at least half of their shortest bonds to their own crystal, and are bonded to the other: 1 Ga of GaPO₄ (from O to Nb).", "Alone, the slab of GaPO₄ has rearranged, moving an atom of Ga by 2.9 Å. Its bare levels are that slab's, and the work is measured against it.", "The method joins the film to the table's slab again only where under 0.5 J/m² of work is left, so this joined cell is the search's own, and may not be the lowest. A lower one would have a higher work, and could have another line-up and dipole.", "The comparison with measurements had each search's own bare slabs and joined cell, so it doesn't test a work that is found this way."], "why_null": "Values of bare_ionisation_energy_eV, bare_electron_affinity_eV and interface_dipole_eV that aren't known to be sound are left out."}, "run_times": ["structure search with the learned potential PET-MAD and D3 (240 atoms): 877 s on 16 vCPUs (AMD EPYC).", "r²SCAN+rVV10 potentials and edges of a bulk crystal in our DFT code (18 atoms): 11 s on 16 vCPUs (AMD EPYC).", "HSE06 band edges of a bulk crystal in our DFT code (18 atoms): 16 s on 16 vCPUs (AMD EPYC).", "r²SCAN+rVV10 relaxation of a slab in our DFT code, 3 runs (96 to 240 atoms): 75 to 1,155 s each on 16 vCPUs (Intel Xeon).", "r²SCAN+rVV10 single point of a slab in our DFT code (240 atoms): 263 s on 60 vCPUs (Intel Xeon).", "r²SCAN+rVV10 single point of a slab in our DFT code, 2 runs (96 to 144 atoms): 44 to 243 s each on 16 vCPUs (Intel Xeon).", "r²SCAN+rVV10 single point of the table's slab in our DFT code (144 atoms): 176 s on 16 vCPUs (AMD EPYC).", "HSE06 band edges of GaPO₄, at listed points and over the zone, in our DFT code (18 atoms): 26 s on 16 vCPUs (AMD EPYC)."]}